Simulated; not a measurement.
{"property": "ideal tensile strength", "host": "C", "host_structure": "diamond-cubic", "load": "tension along [1 1 1]", "hydrostatic_pressure_GPa": 4, "series": ["The ideal strength of diamond-cubic C in tension along [1 1 1], by pressure"], "definition": "The crystal is stretched along [1 1 1], which is z, with its atoms and the other five stresses relaxed. The x axis is along [1 -1 0]. The pressure, which is negative in tension, is applied first and kept. Strains are from that state, and stresses are beyond it. The ideal strength is the first peak of the true stress against the engineering strain, along a path that keeps the cell's periodicity and the symmetry that the load leaves. It is an upper bound for a crystal with no defects, and real ones usually fail far below it.", "method": "r²SCAN, PBEsol and RPBE each relaxed the crystal and followed its own path, in VASP 6.6.1 (a patched build), in a cell of 2 atoms with 21,952 k-points and Gaussian smearing of 0.1 eV. All values are from plane waves to 600 eV and the PAW dataset C_GW_new. Stresses were corrected for the basis's Pulay stress. An optimiser of ours relaxed whatever the load's symmetry leaves free, until what was left should change the stress by about 1% or 0.02 GPa, though a point, even the peak, can be some 6% high where the crystal is about to give way. The highest point was then nudged, within that symmetry, and relaxed again more tightly. A fall of under 2% or 0.03 GPa isn't counted as a peak. The peak is the highest calculated point, so its strain can be off by half a step, and its stress can be about 2% low. HSE06 is a single point at r²SCAN's peak, on 512 k-points. Its stress is the slope of its energy along that path, with r²SCAN's change to the finer mesh added, so it only estimates its own peak. The runs had no spin. r²SCAN's path was tested near its highest stress, and further back if it was unstable there. The test took the phonons by finite displacements (Phonopy), at the 16 wavevectors of a supercell of 32 atoms with 216 k-points, and long waves in every direction from the elastic constants under that stress. It misses instabilities at other wavevectors, and any that has healed by that strain. Wavevectors are in the conventional cell's reciprocal vectors. Gaps are those on the k-mesh. There is no spin–orbit coupling, zero-point motion or temperature.", "known_errors": "Values of this sort haven't been checked against measurements. In a sample of cases, a finer k-mesh with less smearing moved most peaks by under 1%, but several metals' by up to 7%. Where a curve pauses, the mesh can also decide whether that pause counts as the first peak, and so change the value severalfold. Single points in a second code, our DFT code, on the same structures gave most peak stresses within 2%, and all over 1 GPa within 6%. Where PBEsol's peak was estimated in the same way as HSE06's, as a test, it missed that functional's own by 1% at the median, but by over 10% in a few cases.", "peak_stress_GPa": {"r2SCAN": 90.4, "PBEsol": 93.0, "RPBE": 83.1, "HSE06": 101.0}, "agreement": "The methods span 17.9 GPa, or 19% of their mean size.", "strain_at_the_peak_percent": {"r2SCAN": 12.5, "PBEsol": 13.4, "RPBE": 12.5}, "how_the_path_ends": {"r2SCAN, PBEsol and RPBE": "The stress passes through a smooth peak."}, "earlier_instability": "In r²SCAN no tested phonon or long wave is clearly unstable at a strain of 12.5%, where the stress is 100% of its highest.", "unstrained_crystal": {"space_group": "Fd-3m (227)", "conventional_cell_to_which_the_indices_refer": {"r2SCAN": {"a_ang": 3.548}, "PBEsol": {"a_ang": 3.544}, "RPBE": {"a_ang": 3.577}}, "structure_r2SCAN": {"cell_ang": [[-1.254, -0.724, 2.049], [1.254, -0.724, 2.049], [0.0, 1.449, 2.049]], "atoms_ang": ["C 0.000 0.000 0.000", "C 0.000 0.000 1.536"]}}, "path_r2SCAN": {"columns": ["strain_percent", "stress_GPa", "enthalpy_meV_per_atom", "volume_change_percent", "strain_along_x_percent", "strain_along_y_percent", "the_C–C_bond_that_stretches_most_ang", "gap_eV"], "rows": ["0.0 | 0.0 | 0.0 | 0.0 | 0.0 | 0.0 | 1.536 | 4.38", "1.0 | 12.2 | 2.1 | 0.9 | 0.0 | 0.0 | 1.551 | 4.35", "2.5 | 29.1 | 12.9 | 2.3 | -0.1 | -0.1 | 1.575 | 4.3", "5.0 | 53.0 | 48.8 | 4.6 | -0.2 | -0.2 | 1.617 | 4.18", "7.5 | 71.6 | 103.0 | 6.9 | -0.3 | -0.3 | 1.664 | 3.66", "10.0 | 84.5 | 170.7 | 9.2 | -0.4 | -0.4 | 1.718 | 2.62", "12.5 | 90.4 | 246.4 | 11.4 | -0.5 | -0.5 | 1.782 | 1.36", "13.2 | 90.3 | 268.5 | 12.0 | -0.5 | -0.5 | 1.803 | 0.93", "13.8 | 89.7 | 285.2 | 12.5 | -0.6 | -0.6 | 1.82 | 0.59", "14.4 | 89.0 | 304.1 | 13.0 | -0.6 | -0.6 | 1.838 | 0.24", "15.0 | 82.9 | 322.6 | 13.4 | -0.7 | -0.7 | 1.87 | 0.15"]}, "tests_of_stability_r2SCAN": {"columns": ["strain_percent", "lowest_phonon", "stiffness_of_the_softest_long_wave_GPa"], "rows": ["12.5 | 13.78 THz at q = (0.5, 0.5, 0) | 81.1"]}, "path_PBEsol_strain_percent_and_stress_GPa": "0.0 0.01; 1.0 12.0; 2.5 28.6; 5.0 52.5; 7.5 71.4; 10.0 85.0; 12.5 92.6; 13.4 93.0; 15.0 91.2", "path_RPBE_strain_percent_and_stress_GPa": "0.0 0.01; 1.0 11.3; 2.5 27.0; 5.0 49.1; 7.5 66.3; 10.0 78.1; 12.5 83.1; 13.1 82.8; 13.8 82.0; 14.4 81.2; 15.0 73.5", "at_the_highest_stress_r2SCAN": {"space_group": "R-3m (166)", "stresses_xx_yy_zz_yz_xz_xy_GPa_tension_positive": [-0.01, -0.01, 90.4, 0.0, 0.0, 0.0], "bonds_in_the_cell_with_their_lengths_unstrained_and_here_ang": ["1 C–C: 1.54 to 1.78", "3 C–C: 1.54 to 1.53"], "structure": {"cell_ang": [[-1.248, -0.721, 2.305], [1.248, -0.721, 2.305], [0.0, 1.441, 2.305]], "atoms_ang": ["C 0.000 0.000 -0.027", "C 0.000 0.000 1.755"]}}, "gaps_there_on_HSE06's_mesh_eV": {"HSE06": 2.13, "r2SCAN": 1.36}, "run_times": ["r²SCAN relaxation of the crystal, in VASP, 2 runs (2 atoms): 27 to 60 s each on 16 vCPUs (AMD EPYC).", "r²SCAN relaxations along the path, in VASP (2 atoms): 738 s on 16 vCPUs (Intel Xeon).", "HSE06 single point at the peak, in VASP (2 atoms): 80 s on 32 vCPUs (AMD EPYC).", "r²SCAN single point at the peak, in VASP (2 atoms): 10 s on 16 vCPUs (AMD EPYC).", "r²SCAN phonons and stiffness of the unstrained crystal, in VASP (32 atoms): 606 s on 32 vCPUs (AMD EPYC).", "r²SCAN phonons and stiffness of the strained crystal, in VASP (32 atoms): 867 s on 32 vCPUs (AMD EPYC).", "PBEsol relaxation of the crystal, in VASP (2 atoms): 17 s on 16 vCPUs (AMD EPYC).", "PBEsol relaxations along the path, in VASP (2 atoms): 232 s on 16 vCPUs (AMD EPYC).", "RPBE relaxation of the crystal, in VASP (2 atoms): 19 s on 16 vCPUs (AMD EPYC).", "RPBE relaxations along the path, in VASP (2 atoms): 595 s on 16 vCPUs (AMD EPYC)."]}